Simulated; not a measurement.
{"material": "Fm-3m Cu(111) on Cmce P(010)", "family": "metals on semiconductors and insulators", "design": {"substrate": "P", "film": "Cu", "fit": 1}, "method": "One abrupt interface between two stoichiometric slabs in vacuum, at 0 K, with the film strained to the substrate. Indices are on the axes of each space group's standard setting. Each crystal was relaxed beforehand in r²SCAN+rVV10 in VASP. The learned potential PET-MAD ranked its faces and endings, and with D3 chose the arrangement, and but for magnetic metals and some other magnets set the film's thinning and inner displacements and each slab's far face, which DFT holds as they are. r²SCAN+rVV10 in our DFT code (PAW, 480 eV, dipole correction) relaxed up to 6 Å on each side of the interface, and the same atoms of each slab alone, for up to three pairs of endings. The values are those of the pair with the highest work of separation less the cost of its two cuts, which is the potential's less what the bare slabs gain in DFT. Band edges are those of the unstrained bulk crystals in HSE06, plus any spin–orbit shift from r²SCAN in VASP, lined up by the atoms' potentials in each slab's middle, and followed to the interface along any field there.", "check_against_measurements": {"summary": "The barriers were compared with published measurements on 249 pairs, whatever face was measured and with a pair's two barriers related by its measured gap, and were 0.45 eV off for electrons and 0.53 for holes (root mean square), with the largest misses on wide gaps. Their differences between two substrates under one metal beat predicting none, though for electrons only narrowly without the gaps of over 5 eV, but those between two metals on one substrate didn't: they were 0.44 eV off against 0.38, though 70% of those measured at 0.2 eV or more had the right sign. The works were compared with those of 62 pairs, mostly from liquid drops on ceramics or glass and then raised by 28% (the median by which the solid metals' calculated surface energies exceed their liquids' measured surface tensions), and were 0.76 J/m² too high on average, most of all on nitrides, SiC and diamond, and their differences were worse than predicting none (1.04 against 0.54 J/m²). The dipole is unchecked. Where two metals' barriers were calculated to differ by 0.65 eV or more, the measured difference was typically a third of that, so a ranking of metals is the calculation's, and may not hold in real contacts. The 25 electron barriers that were calculated at 0.6 eV or less, with 1.5 eV or more for holes, were 0.5 eV too low on average. About a fifth of the library was added after this comparison: most of its magnets, ordered alloys and semimetals, every crystal of over 24 atoms, and those with Pr, Nd or a noble gas. Eleven electron barriers with those metals, seven of them Cr's, were then 0.77 eV off, or 0.43 without Cr on BN, which was 2.2 eV too low. Three more were stopped unfinished.", "properties": {"electron barrier": {"bar": "missed, with an error in a change of substrate of 0.63 eV, against a bar of 0.40 and 1.31 for predicting no change", "least_change_taken_as_resolved": "0.65 eV"}, "hole barrier": {"bar": "missed, with an error in a change of substrate of 0.80 eV, against a bar of 0.40 and 1.71 for predicting no change", "least_change_taken_as_resolved": "0.8 eV"}}, "failed": {"a barrier's change between two metals on one substrate": "an error of 0.44 eV, against a bar of 0.40 and 0.38 for predicting no change", "work of separation": "an error in a change of 1.04 J/m², against a bar of 0.45 and 0.54 for predicting no change"}}, "warnings": ["Nothing tests how far the two crystals would react in time, or whether this interface could be grown. Other faces, endings or oxygen contents can give very different values."], "caution": "Some of these results are doubtful; see the notes after them.", "substrate": {"formula": "P", "space_group": "Cmce", "lattice_lengths_A": [3.287, 10.659, 4.484], "face": "(010)", "cells_in_the_ending": 1, "outer_planes_before_relaxing": "P₂, P₂ at 2.1 Å", "hse06_gap_eV": 0.39, "r2scan_rvv10_gap_without_spin_orbit_coupling_eV": 0.01, "spin_orbit_coupling_included": false, "bare_ionisation_energy_eV": 4.67, "bare_electron_affinity_eV": 4.27}, "film": {"formula": "Cu", "space_group": "Fm-3m", "lattice_lengths_A": [3.569, 3.569, 3.569], "face": "(111)", "cells_in_the_ending": 1, "outer_planes_before_relaxing": "Cu, Cu at 2.1 Å", "note": "The lattice lengths are the unstrained crystal's, and the bare levels the strained film's.", "bare_work_function_eV": 4.89}, "fit": "8 cells of Cu(111) on 3 of P(010), with [1-21] along [001], in 44.2 Å² and 108 atoms; the film is strained by +2.6% and −2.3% in the plane and +0.1% along its normal", "values": {"electron_barrier_eV": 0.29, "hole_barrier_eV": 0.1, "work_of_separation_J_per_m2": 1.39, "shortest_distance_across_A": 2.31, "interface_dipole_eV": 0.33}, "standard_errors": {"electron_barrier_eV": 0.2, "hole_barrier_eV": 0.2, "interface_dipole_eV": 0.2}, "definitions": {"electron_barrier_eV": "The substrate's conduction edge less the Fermi level.", "hole_barrier_eV": "The Fermi level less the substrate's valence edge.", "work_of_separation_J_per_m2": "The energy to part the interface into two relaxed slabs, with the film still strained.", "shortest_distance_across_A": "The shortest distance between an atom of the substrate and one of the film.", "interface_dipole_eV": "How far joining raises the film's levels against the substrate's, from where a common vacuum level puts them.", "standard_errors": "Rough allowances for tied endings, a field in a slab, charge in r²SCAN's bands or a semimetal's gap on the k-mesh. They aren't statistical, and leave out the method's own error."}, "search": ["the learned potential PET-MAD, with D3's dispersion, relaxed 32 placings, and has a work of separation of 1.82 J/m² for this one", "P ends, before relaxing and in one cell of its face, in P₂, P₂ at 2.1 Å"], "other_endings": [], "bonding": "shortest distance across 2.31 Å (Cu–P, the film's atom first); contacts within 1.17 times their covalent radii and 0.7 Å of both atoms' shortest: Cu–P 15.8 per nm² at 2.31–2.54 Å", "structure": {"cell_A": [[0.0, 4.484, 0.0], [-9.861, 0.0, 0.0], [0.0, 0.0, 50.4]], "symbols": "P P P P P P P P P P P P P P P P P P P P P P P P P P P P P P P P P P P P P P P P P P P P P P P P P P P P P P P P P P P P Cu Cu Cu Cu Cu Cu Cu Cu Cu Cu Cu Cu Cu Cu Cu Cu Cu Cu Cu Cu Cu Cu Cu Cu Cu Cu Cu Cu Cu Cu Cu Cu Cu Cu Cu Cu Cu Cu Cu Cu Cu Cu Cu Cu Cu Cu Cu Cu", "substrate_atoms": 60, "positions_from_the_learned_potential_A": [[-4.94, 1.89, 7.34], [-6.58, 0.44, 7.33], [-4.94, 2.67, 9.43], [-6.58, 4.14, 9.42], [-6.57, 1.85, 12.64], [-4.93, 0.39, 12.64], [-6.57, 2.63, 14.75], [-4.93, 4.1, 14.75], [-4.93, 1.85, 17.97], [-6.57, 0.39, 17.97], [-4.93, 2.63, 20.08], [-6.57, 4.1, 20.08], [-6.57, 1.85, 23.3], [-4.93, 0.39, 23.3], [-6.57, 2.63, 25.41], [-4.93, 4.1, 25.41], [-4.91, 1.76, 28.54], [-6.56, 0.32, 28.52], [-4.94, 2.54, 30.68], [-6.57, 4.02, 30.65], [-1.65, 1.89, 7.34], [-3.3, 0.44, 7.33], [-1.65, 2.67, 9.43], [-3.3, 4.14, 9.42], [-3.29, 1.85, 12.64], [-1.64, 0.39, 12.64], [-3.29, 2.63, 14.75], [-1.64, 4.1, 14.75], [-1.64, 1.85, 17.97], [-3.29, 0.39, 17.97], [-1.64, 2.63, 20.08], [-3.29, 4.1, 20.08], [-3.29, 1.85, 23.3], [-1.64, 0.39, 23.3], [-3.29, 2.63, 25.41], [-1.64, 4.1, 25.41], [-1.64, 1.77, 28.63], [-3.26, 0.31, 28.59], [-1.64, 2.53, 30.82], [-3.3, 4.01, 30.76], [-8.23, 1.89, 7.34], [-0.01, 0.44, 7.33], [-8.23, 2.67, 9.43], [-0.01, 4.14, 9.42], [0.0, 1.85, 12.64], [-8.22, 0.39, 12.64], [0.0, 2.63, 14.75], [-8.22, 4.1, 14.75], [-8.22, 1.85, 17.97], [0.0, 0.39, 17.97], [-8.22, 2.63, 20.08], [0.0, 4.1, 20.08], [0.0, 1.85, 23.3], [-8.22, 0.39, 23.3], [0.0, 2.63, 25.41], [-8.22, 4.1, 25.41], [-8.23, 1.76, 28.54], [-0.01, 0.31, 28.59], [-8.19, 2.54, 30.68], [-9.84, 4.01, 30.76], [-9.06, 2.68, 43.07], [-7.82, 3.47, 41.05], [-7.82, 2.02, 39.02], [-9.04, 2.81, 36.98], [-7.82, 3.62, 34.92], [-7.84, 2.14, 32.91], [-1.66, 2.68, 43.07], [-0.43, 3.47, 41.05], [-0.42, 2.02, 39.02], [-1.65, 2.82, 37.0], [-0.41, 3.61, 34.99], [-0.45, 2.18, 32.96], [-0.43, 0.44, 43.07], [-9.06, 1.22, 41.05], [-9.05, 4.26, 39.02], [-0.42, 0.58, 37.0], [-9.05, 1.37, 34.94], [-9.09, 4.43, 32.92], [-4.12, 2.68, 43.07], [-2.89, 3.47, 41.05], [-2.89, 2.02, 39.02], [-4.13, 2.81, 36.98], [-2.89, 3.61, 34.99], [-2.85, 2.18, 32.96], [-2.89, 0.44, 43.07], [-1.66, 1.22, 41.05], [-1.66, 4.26, 39.02], [-2.89, 0.58, 37.0], [-1.65, 1.37, 35.0], [-1.65, 4.44, 33.0], [-6.59, 2.68, 43.07], [-5.36, 3.47, 41.05], [-5.35, 2.02, 39.02], [-6.59, 2.81, 36.97], [-5.35, 3.62, 34.92], [-5.32, 2.14, 32.91], [-5.36, 0.44, 43.07], [-4.13, 1.22, 41.05], [-4.12, 4.26, 39.02], [-5.36, 0.57, 36.97], [-4.12, 1.37, 34.95], [-4.07, 4.43, 32.92], [-7.82, 0.44, 43.07], [-6.59, 1.22, 41.05], [-6.59, 4.26, 39.02], [-7.81, 0.57, 36.97], [-6.58, 1.38, 34.91], [-6.58, 4.43, 32.9]], "relaxed_positions_A": [[-4.94, 1.89, 7.34], [-6.58, 0.44, 7.33], [-4.94, 2.67, 9.43], [-6.58, 4.14, 9.42], [-6.57, 1.85, 12.64], [-4.93, 0.39, 12.64], [-6.57, 2.63, 14.75], [-4.93, 4.1, 14.75], [-4.93, 1.85, 17.97], [-6.57, 0.39, 17.97], [-4.93, 2.63, 20.08], [-6.57, 4.1, 20.08], [-6.57, 1.85, 23.3], [-4.93, 0.39, 23.3], [-6.57, 2.63, 25.41], [-4.93, 4.1, 25.41], [-4.91, 1.77, 28.53], [-6.57, 0.32, 28.5], [-4.95, 2.54, 30.68], [-6.57, 4.04, 30.65], [-1.65, 1.89, 7.34], [-3.3, 0.44, 7.33], [-1.65, 2.67, 9.43], [-3.3, 4.14, 9.42], [-3.29, 1.85, 12.64], [-1.64, 0.39, 12.64], [-3.29, 2.63, 14.75], [-1.64, 4.1, 14.75], [-1.64, 1.85, 17.97], [-3.29, 0.39, 17.97], [-1.64, 2.63, 20.08], [-3.29, 4.1, 20.08], [-3.29, 1.85, 23.3], [-1.64, 0.39, 23.3], [-3.29, 2.63, 25.41], [-1.64, 4.1, 25.41], [-1.64, 1.78, 28.6], [-3.26, 0.31, 28.57], [-1.64, 2.54, 30.82], [-3.3, 4.02, 30.77], [-8.23, 1.89, 7.34], [-0.01, 0.44, 7.33], [-8.23, 2.67, 9.43], [-0.01, 4.14, 9.42], [0.0, 1.85, 12.64], [-8.22, 0.39, 12.64], [0.0, 2.63, 14.75], [-8.22, 4.1, 14.75], [-8.22, 1.85, 17.97], [0.0, 0.39, 17.97], [-8.22, 2.63, 20.08], [0.0, 4.1, 20.08], [0.0, 1.85, 23.3], [-8.22, 0.39, 23.3], [0.0, 2.63, 25.41], [-8.22, 4.1, 25.41], [-8.23, 1.77, 28.52], [-0.01, 0.31, 28.57], [-8.19, 2.54, 30.68], [-9.83, 4.02, 30.77], [-9.05, 2.67, 43.15], [-7.82, 3.45, 41.13], [-7.82, 2.0, 39.1], [-9.04, 2.8, 37.06], [-7.82, 3.62, 34.97], [-7.85, 2.16, 32.94], [-1.66, 2.67, 43.15], [-0.42, 3.45, 41.13], [-0.42, 2.0, 39.1], [-1.65, 2.81, 37.08], [-0.41, 3.61, 35.06], [-0.46, 2.18, 33.03], [-0.42, 0.42, 43.15], [-9.05, 1.21, 41.13], [-9.05, 4.25, 39.1], [-0.41, 0.57, 37.08], [-9.04, 1.37, 35.0], [-9.1, 4.42, 32.97], [-4.12, 2.67, 43.15], [-2.89, 3.45, 41.13], [-2.89, 2.0, 39.1], [-4.13, 2.8, 37.06], [-2.89, 3.61, 35.06], [-2.85, 2.18, 33.03], [-2.89, 0.42, 43.15], [-1.66, 1.21, 41.13], [-1.65, 4.25, 39.1], [-2.9, 0.57, 37.08], [-1.65, 1.37, 35.07], [-1.65, 4.44, 33.08], [-6.59, 2.67, 43.15], [-5.35, 3.45, 41.13], [-5.35, 2.0, 39.1], [-6.58, 2.8, 37.03], [-5.35, 3.62, 34.97], [-5.31, 2.16, 32.94], [-5.35, 0.42, 43.15], [-4.12, 1.21, 41.13], [-4.12, 4.25, 39.1], [-5.36, 0.56, 37.04], [-4.12, 1.37, 35.0], [-4.07, 4.42, 32.98], [-7.82, 0.42, 43.15], [-6.59, 1.21, 41.13], [-6.58, 4.25, 39.1], [-7.81, 0.56, 37.04], [-6.58, 1.38, 34.95], [-6.58, 4.41, 32.93]], "largest_force_eV_per_A": 0.019}, "notes_on_the_results": {"known_limit": "Against measurements of liquid metals on crystals with a gap, this method's works of separation did worse than predicting no change. They are those of ideal, clean faces, and can be many times the measured ones, above all on diamond, SiC and nitrides. Our DFT code often warns that a k-mesh, which is shifted off Γ, lacks the crystal's symmetry. For 107 bulk crystals with that warning, the HSE06 gaps were within 0.1 eV of VASP's. Its effect on the slabs is untested. ", "warnings": ["r²SCAN all but closes P's gap, so its edges are less sure.", "The Fermi level has reached r²SCAN's own valence band, whose carriers hold it back, so the barriers are less sure. The edges are read just behind the relaxed atoms."]}, "run_times": ["structure search with the learned potential PET-MAD and D3 (108 atoms): 133 s on 16 vCPUs (Intel Xeon).", "r²SCAN+rVV10 potentials and edges of a bulk crystal in our DFT code (4 atoms): 6 s on 16 vCPUs (AMD EPYC).", "HSE06 band edges of a bulk crystal in our DFT code (4 atoms): 7 s on 16 vCPUs (AMD EPYC).", "r²SCAN+rVV10 relaxation of a slab in our DFT code, 3 runs (48 to 108 atoms): 52 to 258 s each on 16 vCPUs (Intel Xeon).", "r²SCAN+rVV10 single point of a slab in our DFT code, 3 runs (48 to 108 atoms): 60 to 380 s each on 16 vCPUs (Intel Xeon)."]}